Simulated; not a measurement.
{"property": "how strain changes a point defect's energies", "host": "zinc-blende GaP", "formula": "GaP", "defect": "N on a site of P paired with O on a site of P", "symbol": "N_P–O_P", "method": "Plane-wave PAW DFT, in a supercell of 256 sites with one k-point away from Γ, Gaussian smearing of 0.01 eV and no symmetry, at 0 K and without vibrations, dispersion or spin–orbit coupling. Each charge starts from its own lowest site, structure and spin, which a search of many sites, rebonded shapes and random moves had found in r²SCAN and HSE06, without strain and with an older build. HSE06 relaxed the atoms to 0.005 eV/Å without strain, and to 0.01 at each strain of the series. DD-r²SCAN and r²SCAN each moved the atoms again, without strain. Each method has its own lattice and elastic constants, and its cutoff's middle is 510 eV in HSE06, 570 eV in DD-r²SCAN and 570 eV in r²SCAN. DD-r²SCAN is a dielectric-dependent global hybrid on r²SCAN, whose 10.7% of exact exchange is the inverse of r²SCAN's optical permittivity. G₀W₀ gives only the slope of the host's gap, on r²SCAN's orbitals and lattice and among 6×6×6 k-points. Each relaxed cell was searched for lower electronic states. A strained one starts from the unstrained structure and magnetic order, so another form may come lower under strain. Dipoles come from the stress less the perfect supercell's, averaged over the defect's own symmetry. Charged formation energies have Kumagai and Oba's correction, with r²SCAN's static permittivity and its slope in the strain. Their dipoles take the band edge's own slope, in place of the program's estimated offset.", "known_error": "Against measurements, and as a share of their mean size, HSE06 missed the volumes of 12 dopants in Si, Ge, GaAs and diamond by 20% on average, the pressure shifts of 16 levels in Si, Ge, GaAs and InP by 19%, and the traceless dipoles of 6 defects in Si and diamond by 26%, with every clear sign right. Most of those levels' shifts are largely the band's own. No other host was checked, and so no oxide or nitride.", "definitions": "Strain and stress are positive in tension. The conventional cell's a lies along x and its b in the plane of x and y, and tensors are listed as xx, yy, zz, yz, xz and xy. The elastic dipole is minus the formation energy's slope in the strain, with the atoms' chemical potentials fixed. The relaxation volume is that energy's slope in the pressure, where 1 Å³ is 6.24 meV/GPa. It's the crystal's change of volume at a fixed number of sites. An atom's listed neighbours are only its nearest, and may leave out bonds that are over about a tenth longer. A charged defect's values depend on where its electrons go, and have the Fermi level tied to the valence band's top unless they name the conduction band. Where a strain splits either edge, dipoles and slopes take its mean, while the series takes the highest valence state and the lowest conduction one. Under biaxial strain the crystal is a film on the named plane with a free face, and under uniaxial stress a bar along the named direction with free sides, both by linear elasticity. Slopes are for the printed orientation under each equivalent plane or direction. The series takes at each sign the one that lowers the energy most, as if the defect could turn.", "notes": ["By the search it can also take the charge 0 and +1, at which it wasn't strained."], "host_crystal": {"space_group": "F-43m", "a_b_c_Å": {"HSE06": [5.465, 5.465, 5.465], "DD-r²SCAN": [5.444, 5.444, 5.444], "r²SCAN": [5.452, 5.452, 5.452]}, "volume_per_atom_Å3": {"HSE06": 20.4, "DD-r²SCAN": 20.17, "r²SCAN": 20.26}, "bulk_modulus_GPa": {"HSE06": 88, "DD-r²SCAN": 91, "r²SCAN": 88}, "elastic_constants_in_HSE06_GPa": {"C11": 142, "C12": 61, "C44": 72}, "band_gap_eV": {"HSE06": 2.27, "DD-r²SCAN": 2.35, "r²SCAN": 1.85}, "gap_under_pressure_meV_per_GPa": {"HSE06": -19.7, "DD-r²SCAN": -18.0, "r²SCAN": -19.1, "G₀W₀": -13.3}, "dipole_to_add_per_unit_charge_for_the_conduction_band_in_HSE06_eV": [-1.7, -1.7, -1.7, 0.0, 0.0, 0.0]}, "states": [{"charge": -1, "net_spin_μB": 0, "structure_in_HSE06": {"point_group_within_0.04_Å": "1", "in_words": "One O has 3 Ga at 1.92 to 2.02 Å, and lies 0.72 Å from a site of P, which in the perfect crystal has 4 neighbours at a mean 2.37 Å. One N has 4 Ga at 2.00 to 2.08 Å, and lies 0.15 Å from a site of P, which in the perfect crystal has 4 neighbours at a mean 2.37 Å. The host's other largest moves are Ga by 0.96 Å, Ga by 0.56 Å and Ga by 0.36 Å.", "nearest_atoms_Å": ["O -0.11 -1.74 -1.54", "N 0.11 1.74 1.54", "Ga 1.30 -2.56 -2.56", "Ga -1.12 -2.53 -0.11", "Ga 1.32 2.85 2.69", "Ga -0.58 0.20 -1.90", "Ga -1.02 0.46 2.64", "Ga -1.09 2.86 0.33", "Ga 1.09 0.61 0.10"]}, "Bader_charges_and_volumes_in_HSE06": "O -1.33 e and 15.1 Å³; N -1.57 e and 15.9 Å³; the perfect host's Ga +0.97 e and 14.6 Å³; the perfect host's P -0.97 e and 26.2 Å³", "elastic_dipole_eV": {"HSE06": [-22.1, -14.2, -22.8, 6.8, 0.2, 3.9], "DD-r²SCAN": [-22.5, -14.2, -23.2, 6.9, 0.2, 4.1], "r²SCAN": [-21.8, -13.6, -22.5, 6.5, -0.2, 3.6]}, "relaxation_volume_Å3": {"HSE06": -36.0, "DD-r²SCAN": -35.2, "r²SCAN": -35.3}, "relaxation_volume_with_the_Fermi_level_at_the_conduction_band_Å3": {"HSE06": -32.8, "DD-r²SCAN": -32.3, "r²SCAN": -32.2}, "slopes_of_the_formation_energy": {"meV_per_%_of_biaxial_strain": {"(0 0 1)": {"HSE06": 168, "DD-r²SCAN": 168, "r²SCAN": 162}, "(0 1 0)": {"HSE06": 327, "DD-r²SCAN": 335, "r²SCAN": 328}, "(1 0 0)": {"HSE06": 181, "DD-r²SCAN": 182, "r²SCAN": 175}}, "meV_per_%_of_strain_under_uniaxial_stress": {"[1 1 0]": {"HSE06": 42, "DD-r²SCAN": 41, "r²SCAN": 43}, "[1 -1 0]": {"HSE06": 122, "DD-r²SCAN": 124, "r²SCAN": 116}, "[1 0 -1]": {"HSE06": 162, "DD-r²SCAN": 166, "r²SCAN": 159}, "[0 1 1]": {"HSE06": 19, "DD-r²SCAN": 18, "r²SCAN": 20}, "[0 1 -1], [1 0 1]": {"HSE06": 158, "DD-r²SCAN": 161, "r²SCAN": 157}}}}], "agreement_of_the_methods": "Each of the defect's volumes and slopes has 3 methods. Of the 10 that aren't close to zero, they agree on every sign, and their range is a median 4% of the largest size.", "series_in_HSE06": {"hydrostatic_pressure": {"volume_change_%": [-1.5, 0.0, 1.5], "pressure_GPa": [1.36, 0.0, -1.27], "band_gap_eV": [2.246, 2.271, 2.295], "charge_-1": {"change_in_formation_energy_meV": [-305, 0, 286], "mean_distance_from_O_to_its_3_nearest_Ga_Å": [1.95, 1.956, 1.963], "mean_distance_from_N_to_its_4_nearest_Ga_Å": [2.027, 2.036, 2.045]}}, "biaxial_strain_on_(0 0 1)_unless_another_is_named": {"strain_%": [-2.0, -1.0, 0.0, 1.0, 2.0], "stress_GPa": [-3.21, -1.55, 0.0, 1.46, 2.82], "volume_change_per_unit_strain": 1.14, "band_gap_eV": [2.047, 2.16, 2.271, 2.114, 1.96], "rise_of_the_valence_top_beyond_its_mean_slope_meV": [82, 39, 0, 71, 138], "what_spin–orbit_coupling_would_add_to_that_rise_meV": [-1, -1, 0, -19, -24], "charge_-1": {"plane": ["(0 1 0)", "(0 1 0)", null, "(0 0 1)", "(0 0 1)"], "change_in_formation_energy_meV": [-804, -383, 0, 90, 170], "mean_distance_from_O_to_its_3_nearest_Ga_Å": [1.954, 1.955, 1.956, 1.964, 1.971], "mean_distance_from_N_to_its_4_nearest_Ga_Å": [2.022, 2.029, 2.036, 2.043, 2.049]}}, "uniaxial_stress_along_[1 1 0]_unless_another_is_named": {"strain_%": [-1.0, 0.0, 1.0], "stress_GPa": [-1.5, 0.0, 1.44], "volume_change_per_unit_strain": 0.56, "band_gap_eV": [2.176, 2.271, 2.184], "rise_of_the_valence_top_beyond_its_mean_slope_meV": [60, 0, 34], "what_spin–orbit_coupling_would_add_to_that_rise_meV": [-17, 0, -6], "charge_-1": {"direction": ["[1 0 -1]", null, "[0 1 1]"], "change_in_formation_energy_meV": [-228, 0, -20], "mean_distance_from_O_to_its_3_nearest_Ga_Å": [1.95, 1.956, 1.956], "mean_distance_from_N_to_its_4_nearest_Ga_Å": [2.031, 2.036, 2.038]}}}, "run_times": ["HSE06 relaxation and search for lower states of the perfect supercell, in the DFT code (256 atoms): 81 s on one H100.", "HSE06 relaxation and search for lower states, in the DFT code (256 atoms): 100 s on one H100.", "HSE06 relaxations and searches for lower states under strain of the perfect supercell, in the DFT code, 5 runs (256 atoms): 134 to 281 s each on one H200.", "HSE06 relaxations and searches for lower states under strain, in the DFT code (256 atoms): 738 s on one H100.", "DD-r²SCAN relaxation and search for lower states of the perfect supercell, in the DFT code (256 atoms): 99 s on one H200.", "DD-r²SCAN relaxation and search for lower states, in the DFT code (256 atoms): 116 s on one H100.", "r²SCAN relaxation and search for lower states of the perfect supercell, in the DFT code (256 atoms): 223 s on 32 vCPUs (AMD EPYC).", "r²SCAN relaxation and search for lower states, in the DFT code (256 atoms): 310 s on 32 vCPUs (Intel Xeon)."]}